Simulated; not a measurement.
{"series": "Selective deposition: each precursor on a layer of EtOH [ethanol] on hydroxylated monoclinic ZrO₂(-111), with 4.5 bridging OH per nm²", "what_changes": "the precursor", "about": "These values are gathered from the members' own records, and the series may have further members that aren't given here. A pair of members is compared in the methods that have both. The methods disagree on it if two put it in opposite orders, each by more than any stated margin, and it's otherwise too close to tell if one is within that margin. Signs are counted likewise. A percentage is null where the mean size is within the margin. Agreement between methods doesn't show that they're right.", "quantities": [{"quantity": "the whole precursor's adsorption energy on the full layer, in eV", "methods_and_checks": ["Plane-wave PAW DFT on slabs in the DFT code. Learned potentials proposed the structures, r²SCAN+rVV10 converged them, and any other method is a single point on those. Energies have no zero-point terms. Each member has the fastest of its searched reactions, by transition-state theory at 250 °C and 10 Pa, so the sort can change along the series. A product can fall back until its by-product leaves, or until a further step uses it up, which is assumed to take a second. An H atom that splits off an arriving molecule on a metal is assumed not to return. The layer is one packing in a small periodic cell, on an ideal slab, and a missing molecule repeats in every cell. A real layer has a range of gaps, and boundaries and dirt, and can spread aside to make room. A co-reactant can also change it, as by hydrolysing a silane's remaining ligands. So these numbers don't say whether a real film grows. No barrier in a layer has been checked against a measurement. Forty cases on layers were searched again, from another seed and with twice the effort. In r²SCAN+rVV10, 76 bound states moved by 0.06 eV on average (5% of the binding), and three were lower by 0.2 to 0.9 eV. 126 reactions' tops moved by 0.15 eV (13% of their mean distance from the gas's level): 12 were lower by 0.2 to 1.3 eV, and 14 higher by 0.2 to 1.0. So the fastest rate at 250 °C moved over a hundredfold on 17 of 75 faces. Both searches share their potentials and their rules for sites, and can miss the same path. These are calculated steps on ideal slabs, and no forecast of whether or where a film grows, even where the methods agree. A rule that we built on such steps called 22 of 50 published cases of selective deposition rightly (44%), where always saying “no selectivity” gets 25."], "members": [{"member": "Hf(NMe₂)₄ [tetrakis(dimethylamido)hafnium]", "r²SCAN+rVV10": -0.65, "rev-vdW-DF2": -0.55, "optB88-vdW": -0.84, "HSE06-D3(BJ)": -0.73, "ωB97M-V": -0.74}, {"member": "MoO₂Cl₂ [dichlorodioxomolybdenum]", "r²SCAN+rVV10": -1.98, "rev-vdW-DF2": -1.45, "optB88-vdW": -1.68, "HSE06-D3(BJ)": -2.08, "ωB97M-V": -2.13}, {"member": "Ru(EtCp)₂ [bis(ethylcyclopentadienyl)ruthenium]", "r²SCAN+rVV10": -0.74, "rev-vdW-DF2": -0.6, "optB88-vdW": -0.89, "HSE06-D3(BJ)": -0.81, "ωB97M-V": -0.87}]}, {"quantity": "the energy of the fastest reaction's top on the full layer, from the reactants, in eV"}, {"quantity": "the whole precursor's adsorption energy on the layer with one molecule missing, in eV", "methods_and_checks": ["Plane-wave PAW DFT on slabs in the DFT code. Learned potentials proposed the structures, r²SCAN+rVV10 converged them, and any other method is a single point on those. Energies have no zero-point terms. Each member has the fastest of its searched reactions, by transition-state theory at 250 °C and 10 Pa, so the sort can change along the series. A product can fall back until its by-product leaves, or until a further step uses it up, which is assumed to take a second. An H atom that splits off an arriving molecule on a metal is assumed not to return. The layer is one packing in a small periodic cell, on an ideal slab, and a missing molecule repeats in every cell. A real layer has a range of gaps, and boundaries and dirt, and can spread aside to make room. A co-reactant can also change it, as by hydrolysing a silane's remaining ligands. So these numbers don't say whether a real film grows. No barrier in a layer has been checked against a measurement. Forty cases on layers were searched again, from another seed and with twice the effort. In r²SCAN+rVV10, 76 bound states moved by 0.06 eV on average (5% of the binding), and three were lower by 0.2 to 0.9 eV. 126 reactions' tops moved by 0.15 eV (13% of their mean distance from the gas's level): 12 were lower by 0.2 to 1.3 eV, and 14 higher by 0.2 to 1.0. So the fastest rate at 250 °C moved over a hundredfold on 17 of 75 faces. Both searches share their potentials and their rules for sites, and can miss the same path. These are calculated steps on ideal slabs, and no forecast of whether or where a film grows, even where the methods agree. A rule that we built on such steps called 22 of 50 published cases of selective deposition rightly (44%), where always saying “no selectivity” gets 25."], "members": [{"member": "Hf(NMe₂)₄ [tetrakis(dimethylamido)hafnium]", "r²SCAN+rVV10": -1.08, "rev-vdW-DF2": -0.74, "optB88-vdW": -1.19, "HSE06-D3(BJ)": -1.26, "ωB97M-V": -1.29}, {"member": "MoO₂Cl₂ [dichlorodioxomolybdenum]", "r²SCAN+rVV10": -2.21, "rev-vdW-DF2": -1.69, "optB88-vdW": -1.91, "HSE06-D3(BJ)": -2.33, "ωB97M-V": -2.36}, {"member": "Ru(EtCp)₂ [bis(ethylcyclopentadienyl)ruthenium]", "r²SCAN+rVV10": -0.91, "rev-vdW-DF2": -0.73, "optB88-vdW": -1.05, "HSE06-D3(BJ)": -1.01, "ωB97M-V": -1.06}]}, {"quantity": "the energy of the fastest reaction's top on the layer with one molecule missing, from the reactants, in eV"}]}